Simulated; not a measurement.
{"series": "Selective deposition: each precursor on a layer of pyrrole on bare Mo(110)", "what_changes": "the precursor", "about": "These values are gathered from the members' own records, and the series may have further members that aren't given here. A pair of members is compared in the methods that have both. The methods disagree on it if two put it in opposite orders, each by more than any stated margin, and it's otherwise too close to tell if one is within that margin. Signs are counted likewise. A percentage is null where the mean size is within the margin. Agreement between methods doesn't show that they're right.", "quantities": [{"quantity": "the whole precursor's adsorption energy on the full layer, in eV", "methods_and_checks": ["Plane-wave PAW DFT on slabs in the DFT code. Learned potentials proposed the structures, r²SCAN+rVV10 converged them, and any other method is a single point on those. Energies have no zero-point terms. Each member has the fastest of its searched reactions, by transition-state theory at 250 °C and 10 Pa, so the sort can change along the series. A product can fall back until its by-product leaves, or until a further step uses it up, which is assumed to take a second. An H atom that splits off an arriving molecule on a metal is assumed not to return. The layer is one packing in a small periodic cell, on an ideal slab, and a missing molecule repeats in every cell. A real layer has a range of gaps, and boundaries and dirt, and can spread aside to make room. A co-reactant can also change it, as by hydrolysing a silane's remaining ligands. So these numbers don't say whether a real film grows. No barrier in a layer has been checked against a measurement. Forty cases on layers were searched again, from another seed and with twice the effort. In r²SCAN+rVV10, 76 bound states moved by 0.06 eV on average (5% of the binding), and three were lower by 0.2 to 0.9 eV. 126 reactions' tops moved by 0.15 eV (13% of their mean distance from the gas's level): 12 were lower by 0.2 to 1.3 eV, and 14 higher by 0.2 to 1.0. So the fastest rate at 250 °C moved over a hundredfold on 17 of 75 faces. Both searches share their potentials and their rules for sites, and can miss the same path. These are calculated steps on ideal slabs, and no forecast of whether or where a film grows, even where the methods agree. A rule that we built on such steps called 22 of 50 published cases of selective deposition rightly (44%), where always saying “no selectivity” gets 25."], "members": [{"member": "Mo(CO)₆ [hexacarbonylmolybdenum]", "r²SCAN+rVV10": -0.6, "rev-vdW-DF2": -0.48, "optB88-vdW": -0.7}, {"member": "MoCl₅ [molybdenum pentachloride]", "note": "It's held by a transfer of charge, with no bond, and so this depends on its coverage.", "r²SCAN+rVV10": -2.31, "rev-vdW-DF2": -1.85, "optB88-vdW": -2.09}, {"member": "MoO₂Cl₂ [dichlorodioxomolybdenum]", "note": "It's held by a transfer of charge, with no bond, and so this depends on its coverage.", "r²SCAN+rVV10": -0.81, "rev-vdW-DF2": -0.69, "optB88-vdW": -0.87}], "agreement": {"margin": 0.1, "all methods": {"on_each_member's_sign": {"agree": 3, "disagree": 0}, "on_each_pair's_order": {"agree": 3, "disagree": 0}}, "rev-vdW-DF2 against r²SCAN+rVV10": {"on_each_member's_sign": {"agree": 3, "disagree": 0}, "on_each_pair's_order": {"agree": 3, "disagree": 0}, "mean_difference": 0.233, "mean_absolute_difference_as_percent_of_the_mean_size": 18.8, "mean_absolute_difference_in_changes_between_members_as_percent_of_their_mean_size": 19.9}, "optB88-vdW against r²SCAN+rVV10": {"on_each_member's_sign": {"agree": 3, "disagree": 0}, "on_each_pair's_order": {"agree": 3, "disagree": 0}, "mean_difference": 0.02, "mean_absolute_difference_as_percent_of_the_mean_size": 10.2, "mean_absolute_difference_in_changes_between_members_as_percent_of_their_mean_size": 18.7}}}, {"quantity": "the energy of the fastest reaction's top on the full layer, from the reactants, in eV"}, {"quantity": "the whole precursor's adsorption energy on the layer with one molecule missing, in eV", "methods_and_checks": ["Plane-wave PAW DFT on slabs in the DFT code. Learned potentials proposed the structures, r²SCAN+rVV10 converged them, and any other method is a single point on those. Energies have no zero-point terms. Each member has the fastest of its searched reactions, by transition-state theory at 250 °C and 10 Pa, so the sort can change along the series. A product can fall back until its by-product leaves, or until a further step uses it up, which is assumed to take a second. An H atom that splits off an arriving molecule on a metal is assumed not to return. The layer is one packing in a small periodic cell, on an ideal slab, and a missing molecule repeats in every cell. A real layer has a range of gaps, and boundaries and dirt, and can spread aside to make room. A co-reactant can also change it, as by hydrolysing a silane's remaining ligands. So these numbers don't say whether a real film grows. No barrier in a layer has been checked against a measurement. Forty cases on layers were searched again, from another seed and with twice the effort. In r²SCAN+rVV10, 76 bound states moved by 0.06 eV on average (5% of the binding), and three were lower by 0.2 to 0.9 eV. 126 reactions' tops moved by 0.15 eV (13% of their mean distance from the gas's level): 12 were lower by 0.2 to 1.3 eV, and 14 higher by 0.2 to 1.0. So the fastest rate at 250 °C moved over a hundredfold on 17 of 75 faces. Both searches share their potentials and their rules for sites, and can miss the same path. These are calculated steps on ideal slabs, and no forecast of whether or where a film grows, even where the methods agree. A rule that we built on such steps called 22 of 50 published cases of selective deposition rightly (44%), where always saying “no selectivity” gets 25."], "members": [{"member": "Mo(CO)₆ [hexacarbonylmolybdenum]", "r²SCAN+rVV10": -0.57, "rev-vdW-DF2": -0.35, "optB88-vdW": -0.57}, {"member": "MoCl₅ [molybdenum pentachloride]", "r²SCAN+rVV10": -3.67, "rev-vdW-DF2": -2.95, "optB88-vdW": -3.08}, {"member": "MoO₂Cl₂ [dichlorodioxomolybdenum]", "r²SCAN+rVV10": -4.52, "rev-vdW-DF2": -3.96, "optB88-vdW": -4.0}], "agreement": {"margin": 0.1, "all methods": {"on_each_member's_sign": {"agree": 3, "disagree": 0}, "on_each_pair's_order": {"agree": 3, "disagree": 0}}, "rev-vdW-DF2 against r²SCAN+rVV10": {"on_each_member's_sign": {"agree": 3, "disagree": 0}, "on_each_pair's_order": {"agree": 3, "disagree": 0}, "mean_difference": 0.5, "mean_absolute_difference_as_percent_of_the_mean_size": 17.1, "mean_absolute_difference_in_changes_between_members_as_percent_of_their_mean_size": 12.7}, "optB88-vdW against r²SCAN+rVV10": {"on_each_member's_sign": {"agree": 3, "disagree": 0}, "on_each_pair's_order": {"agree": 3, "disagree": 0}, "mean_difference": 0.37, "mean_absolute_difference_as_percent_of_the_mean_size": 12.7, "mean_absolute_difference_in_changes_between_members_as_percent_of_their_mean_size": 14.9}}}]}